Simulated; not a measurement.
{"property": "local vibrational modes of a defect", "host": "hexagonal La₂O₃", "formula": "La2O3", "defect": "Si on a site of La paired with a vacancy of O", "symbol": "Si_La–v_O", "charge": "+1", "space_group_of_the_host": "P-3m1", "series": ["Local modes of Si on a site of La paired with another defect, in hexagonal La₂O₃", "Local modes of Si_La–v_O in hexagonal La₂O₃, by charge", "Local modes of Si_La–v_O(+1) across hosts"], "method": "Every value is calculated by DFT, and not measured, in the plane-wave PAW program VASP 6.6.1, and is in the meta-GGA r²SCAN unless it's under another method's name. The cell has 70 sites, on the lattice of r²SCAN in our DFT code, with one mean-value k-point, a cutoff of 500 eV and the PAW files La_GW, O_GW_new and Si. Its charge has a uniform background, and its forces no correction for that. Each run began with a rough one in PBEsol, from neutral atoms, whose mismatch in charge can set off a BRMIX warning there. The form and spin that it starts from were the lowest at this charge in HSE06, in a search of many sites, shapes and spins in our DFT code, on an earlier build, in which this charge is stable for some Fermi levels. That leaves out states whose carrier spreads into the host's bands. Such a search misses a lower form in about 4% of cases. r²SCAN relaxed that start, and moved the light atom (Si#1) by ±0.02 Å along three axes. The other force constants began as the perfect supercell's in r²SCAN, with guessed springs for new bonds. Those that a local mode needs were then calculated, by further moves along it, until at least 95% of it lay along calculated moves. That analysis is by our own code. To compare methods, the screened hybrid HSE06 and the GGAs PBEsol and RPBE were each set to relax the defect in that cell, and to move it there along the highest of those modes, up to three (only the highest of a degenerate set), allowing for a small change in their shape. All keep that one lattice. Each method's own would change its values. There is no dispersion term, spin–orbit coupling, temperature or zero-point expansion of the lattice.", "lab_check": "For modes of heavier atoms, r²SCAN passed a check against 45 measured lines in semiconductors, with none in an oxide. It found no mode for one. Its harmonic values of the rest were 2.0% off on average and 9% at worst, and its changes between defects in one host were 8% off, with the right sign in 269 of the 270 that were over 3%. HSE06 was about 2% off, and PBEsol and RPBE 3 to 4% too low. Over both H and heavier atoms, 45 isotope shifts were 4.6% off. Most of the measured lines were read in abstracts, reviews and tables, and no mode in a gap of the host's bands was among them.", "known_error": "In 95 defects in oxides, nitrides and other crystals with wide gaps, a cell of about twice this size changed local modes by 0.5% on average and 2.6% at most, but for one that relaxed otherwise. A 2×2×2 k-mesh changed those of about 120 defects by 0.2% on average and 3% at most. Harder PAW files at 950 eV changed 115 defects' modes by 0.5% on average and 7% at most. Moving every atom changed three defects' by at most 0.2%. A mode near a band's edge can count as local in one cell and not in another, and one can be missed if it's weakly localised, above all in a gap, or if it lies mostly on a displaced neighbour. Under 1,000 cm⁻¹ HSE06's values, which come from its forces, are now and then rough. ", "definitions": "A local mode here lies outside the perfect crystal's phonon bands (over 1% above their top, or in a gap and 2.5% clear of them), and has at least 30% of its kinetic energy on the light atoms and their neighbours. The defect's other atoms may have modes of their own, which are given apart, and only where they were calculated and lie over 2% above the bands. The point group is that of the atoms within about 3 Å of the defect, to 0.05 Å. Modes that it makes degenerate are given as one, at their mean, since the cell's shape and its k-points can split them, and can lower the point group too. Wavenumbers are harmonic unless they're called anharmonic, and are for each element's commonest isotope. Whether a mode shows in infrared absorption or Raman scattering isn't calculated. A light atom's force constants and own wavenumbers are with every other atom held, along its three principal axes, and aren't lines of a spectrum. Its quartiles are those of the wavenumbers among which its kinetic energy along that axis is shared once all atoms move. Inside the host's bands these are rough, since they rest mostly on the perfect crystal's force constants, and are no sharp lines. A small v is a vacancy.", "notes": ["In the run with a net spin of 2 μB the energy stopped changing before the density was self-consistent, so that energy is rough."], "structure_in_r²SCAN": {"shape": "One Si lies 0.80 Å from a 7-fold site of La, with 3 O at 1.71 to 1.73 Å. A 4-fold site of O is empty, 2.23 Å from the Si.", "point_group": "C1, but within 0.15 Å of Cs", "atoms_Å": {"Si#1": "0.000 0.000 0.000", "O#2": "1.538 0.729 0.188", "O#3": "0.082 -1.704 0.160", "O#4": "-0.031 0.029 -1.729"}, "largest_force_left_eV/Å": 0.008}, "electrons_in_r²SCAN": {"net_spin_μB": 0, "least_gap_within_one_spin_at_the_k_point_eV": 2.59, "energies_of_other_net_spins_above_it_unrelaxed_eV": {"2 μB": 2.37}}, "top_of_the_host's_phonon_bands_in_r²SCAN": "552 cm⁻¹, from the force constants of a perfect cell of 120 sites. Those lack the long-range field of the longest longitudinal optical waves, which may lie higher, or in a gap. Without that field a gap among the optical bands can also close, and a mode in it then isn't listed.", "local_modes": [{"r²SCAN_wavenumber_cm⁻¹": 696, "degeneracy": 1, "lies": "26% above the host's phonon bands", "shares_of_its_kinetic_energy": {"Si#1": 0.4, "O#3": 0.3, "O#2": 0.25}, "moves_for_a_longest_of_1": {"Si#1": "0.43 0.76 0.04", "O#2": "-0.82 -0.39 -0.17", "O#3": "0.06 -0.98 0.16", "O#4": "-0.01 0.00 -0.08"}, "changes_of_bonds_with_those_moves": {"Si#1–O#2": -1.63, "Si#1–O#3": 1.73, "Si#1–O#4": 0.11}, "direction_of_Si#1's_move": "87° from the c axis", "isotopes_in_r²SCAN": [{"change": "³⁰Si in place of ²⁸Si at Si#1", "wavenumber_cm⁻¹": 687, "shift_cm⁻¹": -9.2}], "by_method_cm⁻¹": {"r²SCAN": 696, "HSE06": 707, "PBEsol": 660, "RPBE": 656}, "methods'_range_as_%_of_their_mean": 7.5}, {"r²SCAN_wavenumber_cm⁻¹": 693, "degeneracy": 1, "lies": "25% above the host's phonon bands", "shares_of_its_kinetic_energy": {"O#2": 0.29, "O#4": 0.25, "O#3": 0.24, "Si#1": 0.19}, "moves_for_a_longest_of_1": {"Si#1": "-0.49 0.23 0.25", "O#2": "0.91 0.37 0.19", "O#3": "0.10 -0.87 0.17", "O#4": "-0.05 0.04 -0.92"}, "changes_of_bonds_with_those_moves": {"Si#1–O#2": 1.31, "Si#1–O#3": 1.12, "Si#1–O#4": 1.16}, "isotopes_in_r²SCAN": [{"change": "³⁰Si in place of ²⁸Si at Si#1", "wavenumber_cm⁻¹": 688, "shift_cm⁻¹": -4.1}], "by_method_cm⁻¹": {"r²SCAN": 693, "HSE06": 704, "PBEsol": 660, "RPBE": 662}, "methods'_range_as_%_of_their_mean": 6.5}, {"r²SCAN_wavenumber_cm⁻¹": 645, "degeneracy": 1, "lies": "17% above the host's phonon bands", "motion": "It mainly stretches O#4–Si#1.", "shares_of_its_kinetic_energy": {"O#4": 0.39, "Si#1": 0.35, "O#3": 0.1, "O#2": 0.08}, "moves_for_a_longest_of_1": {"Si#1": "0.27 -0.19 0.63", "O#2": "-0.41 -0.13 -0.12", "O#3": "-0.09 0.47 -0.12", "O#4": "-0.06 0.04 -1.00"}, "changes_of_bonds_with_those_moves": {"Si#1–O#2": -0.67, "Si#1–O#3": -0.74, "Si#1–O#4": 1.64}, "direction_of_Si#1's_move": "28° from the c axis", "isotopes_in_r²SCAN": [{"change": "³⁰Si in place of ²⁸Si at Si#1", "wavenumber_cm⁻¹": 637, "shift_cm⁻¹": -7.4}, {"change": "¹⁸O in place of ¹⁶O at O#4", "wavenumber_cm⁻¹": 628, "shift_cm⁻¹": -16.4}], "by_method_cm⁻¹": {"r²SCAN": 645, "HSE06": 657, "PBEsol": 614, "RPBE": 609}, "methods'_range_as_%_of_their_mean": 7.6}], "light_atoms_in_r²SCAN": [{"atom": "Si#1", "neighbours_Å": {"O#2": 1.712, "O#3": 1.713, "O#4": 1.729}, "principal_axes": [{"axis": "-0.51 -0.86 -0.05", "force_constant_eV/Å²": 25.2, "own_wavenumber_cm⁻¹": 494, "quartiles_cm⁻¹": [240, 390, 700]}, {"axis": "-0.55 0.28 0.78", "force_constant_eV/Å²": 20.9, "own_wavenumber_cm⁻¹": 451, "quartiles_cm⁻¹": [240, 410, 550]}, {"axis": "-0.66 0.43 -0.62", "force_constant_eV/Å²": 19.4, "own_wavenumber_cm⁻¹": 434, "quartiles_cm⁻¹": [170, 340, 640]}]}], "bonds_by_method_Å": {"mean from Si#1 to O#2, O#3 and O#4": {"r²SCAN": 1.718, "HSE06": 1.714, "PBEsol": 1.736, "RPBE": 1.74}}, "host_crystal": {"primitive_cell_Å": ["3.9352 0.0000 0.0000", "-1.9676 3.4080 0.0000", "0.0000 0.0000 6.1270"], "supercell_matrices": {"70 sites": [[2, -1, 0], [-1, -3, -1], [1, 3, -1]]}}, "run_times": ["r²SCAN relaxation, force constants and local modes, in VASP, in the small cell (69 atoms): 7,641 s on 16 vCPUs (AMD EPYC).", "HSE06 relaxation and displacements, in VASP, in the small cell (69 atoms): 7,427 s on 32 vCPUs (Intel Xeon).", "PBEsol relaxation and displacements, in VASP, in the small cell (69 atoms): 2,085 s on 16 vCPUs (AMD EPYC).", "RPBE relaxation and displacements, in VASP, in the small cell (69 atoms): 3,078 s on 16 vCPUs (AMD EPYC).", "r²SCAN single point at another spin, in VASP, in the small cell (69 atoms): 819 s on 16 vCPUs (AMD EPYC)."]}